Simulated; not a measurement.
{"material": "R-3c Fe₂O₃(0001) on F-43m InP(111)B", "family": "junctions of semiconductors and insulators", "design": {"substrate": "InP", "film": "Fe2O3", "fit": 1}, "method": "One abrupt interface between two stoichiometric slabs in vacuum, at 0 K, with the film strained to the substrate. Indices are on the axes of each space group's standard setting. Each crystal was relaxed beforehand in r²SCAN+rVV10 in VASP. The learned potential PET-MAD ranked its faces and endings, and with D3 chose the arrangement, and but for magnetic metals and some other magnets set the film's thinning and inner displacements and each slab's far face, which DFT holds as they are. r²SCAN+rVV10 in our DFT code (PAW, 480 eV, dipole correction) relaxed up to 6 Å on each side of the interface, and the same atoms of each slab alone, for up to three pairs of endings. The values are those of the pair with the highest work of separation less the cost of its two cuts, which is the potential's less what the bare slabs gain in DFT. Band edges are those of the unstrained bulk crystals in HSE06, plus any spin–orbit shift from r²SCAN in VASP, lined up by the atoms' potentials in each slab's middle, and followed to the interface along any field there.", "check_against_measurements": {"summary": "The valence offsets were compared with published measurements on 103 pairs, whatever face was measured, and the conduction offsets on 40, many of them derived from measured gaps. They were 0.91 and 0.93 eV off (root mean square). Half of the valence offsets were within 0.38 eV, but 19 missed by over 1 eV, and the worst by 3.9 eV. Sorted afterwards, those with a face that is said to be made neutral by a partly filled plane, or with a warning of a field, did no better than predicting no change, and those with a gap of over 6 eV were about 1.2 eV off. The work and the dipole are unchecked. About a fifth of the library was added after this comparison: most of its magnets, ordered alloys and semimetals, every crystal of over 24 atoms, and those with Pr, Nd or a noble gas.", "properties": {"valence offset": {"bar": "missed, with a mean error in a change of 0.92 eV, against a bar of 0.35 and 1.76 for predicting no change", "least_change_taken_as_resolved": "0.95 eV"}, "conduction offset": {"bar": "missed, with a mean error in a change of 0.70 eV, against a bar of 0.35 and 1.42 for predicting no change", "least_change_taken_as_resolved": "0.95 eV"}}}, "known_limit": "Our DFT code often warns that a k-mesh, which is shifted off Γ, lacks the crystal's symmetry. For 107 bulk crystals with that warning, the HSE06 gaps were within 0.1 eV of VASP's. Its effect on the slabs is untested.", "warnings": ["HSE06 can miss a magnet's gap by over 1 eV. It makes those of iron(III)'s and chromium(III)'s oxides too wide, and those of manganese(II)'s compounds too narrow.", "Nothing tests how far the two crystals would react in time, or whether this interface could be grown. Other faces, endings or oxygen contents can give very different values."], "caution": "Some of these results are doubtful; see the notes after them.", "substrate": {"formula": "InP", "space_group": "F-43m", "lattice_lengths_A": [5.886, 5.886, 5.886], "face": "(111)B", "cells_in_the_ending": 4, "outer_planes_before_relaxing": "In, P₄ at 2.5 Å", "on_the_relaxed_bare_face": "each element's outermost atom lies at a depth of 0.0 Å for In and 1.0 Å for P", "hse06_gap_eV": 1.38, "r2scan_rvv10_gap_without_spin_orbit_coupling_eV": 1.06, "spin_orbit_coupling_included": true, "bare_ionisation_energy_eV": 5.1, "bare_electron_affinity_eV": 3.72}, "film": {"formula": "Fe2O3", "space_group": "R-3c", "lattice_lengths_A": [4.993, 4.993, 13.698], "face": "(0001)", "cells_in_the_ending": 1, "outer_planes_before_relaxing": "Fe, O₃ at 0.8 Å, Fe at 1.7 Å, Fe at 2.3 Å", "on_the_relaxed_bare_face": "each element's outermost atom lies at a depth of 0.0 Å for Fe and 0.5 Å for O", "space_group_note": "The group is that without the spins. The cell was relaxed in a magnetic order of lower symmetry.", "note": "The lattice lengths are the unstrained crystal's, and the bare levels the strained film's.", "hse06_gap_eV": 3.44, "r2scan_rvv10_gap_without_spin_orbit_coupling_eV": 1.54, "spin_orbit_coupling_included": false, "bare_ionisation_energy_eV": 5.14, "bare_electron_affinity_eV": 1.69}, "fit": "3 cells of Fe₂O₃(0001) on 4 of InP(111)B, with [01-10] along [10-1], in 60.0 Å² and 206 atoms; the film is strained by −3.7% and −3.7% in the plane and +2.5% along its normal", "values": {"valence_offset_eV": -1.23, "conduction_offset_eV": 0.83, "work_of_separation_J_per_m2": 1.67, "shortest_distance_across_A": 2.08, "interface_dipole_eV": -1.19, "alignment": "straddling (type I), with the lower conduction edge in InP and the higher valence edge in InP"}, "standard_errors": {}, "definitions": {"valence_offset_eV": "The film's valence edge less the substrate's.", "conduction_offset_eV": "The film's conduction edge less the substrate's.", "work_of_separation_J_per_m2": "The energy to part the interface into two relaxed slabs, with the film still strained.", "shortest_distance_across_A": "The shortest distance between an atom of the substrate and one of the film.", "interface_dipole_eV": "How far joining raises the film's levels against the substrate's, from where a common vacuum level puts them."}, "search": ["the learned potential PET-MAD, with D3's dispersion, relaxed 32 placings of 2 pairs of endings, and has a work of separation of 1.45 J/m² for this one", "InP(111)B is made neutral by a partly filled outer plane, and ends, before relaxing and in 4 cells of its face, in In, P₄ at 2.5 Å", "Fe₂O₃ ends, before relaxing and in one cell of its face, in Fe, O₃ at 0.8 Å, Fe at 1.7 Å, Fe at 2.3 Å", "the potential has no spin, and was given Ga in place of Fe"], "other_endings": ["in the same DFT with InP ending in P₃, In₄ at 0.8 Å, which ranks 0.74 J/m² behind: valence offset −0.68 eV, conduction offset +1.38 eV, dipole −1.92 eV and work of separation 1.06 J/m², with a bare ionisation energy of 6.38 eV for InP and Fe–P nearest across (its joined cell's furthest atom, of Fe, moved 0.32 Å; less sure, for next to no gap in the joined cell and states deep in a bare slab's gap)"], "bonding": "shortest distance across 2.08 Å (O–In, the film's atom first); contacts within 1.17 times their covalent radii and 0.7 Å of both atoms' shortest: O–In 5.0 per nm² at 2.08 Å, Fe–P 5.0 per nm² at 2.43–2.44 Å", "magnetism": ["bulk Fe₂O₃ is antiferromagnetic, with 3.9 µB on Fe, which came lowest from 10 collinear starts in VASP's r²SCAN before it was relaxed, by 102 meV for each magnetic atom; longer and non-collinear orders weren't tried, and the real crystal's may differ", "in our DFT code's spheres, which differ from VASP's, its magnetic atoms nearest the interface have 3.3 µB on Fe, against 3.2 µB on Fe at the bare face; inside the slab they have 3.6 µB on Fe", "Fe₂O₃'s cells are counted as magnetic ones, and its slab's moments needn't cancel", "with spins started as in the bulk, the joined cell has 0.0 µB, and its parts 0.0"], "moments_of_the_structures_atoms_bohr_magnetons": [0.0, 0.0, 0.0, 0.0, 0.0, 0.0, 0.0, 0.0, 0.0, 0.0, 0.0, 0.0, 0.0, 0.0, 0.0, 0.0, 0.0, 0.0, 0.0, 0.0, 0.0, 0.0, 0.0, 0.0, 0.0, 0.0, -0.0, 0.0, 0.0, 0.0, 0.0, 0.0, 0.0, 0.0, 0.0, 0.0, 0.0, 0.0, 0.0, 0.0, 0.0, 0.0, -0.0, 0.01, 0.01, 0.01, 0.01, 0.01, 0.01, 0.01, 0.01, 0.04, 0.04, -0.01, 0.04, -0.0, 3.24, -0.01, -0.01, -0.01, -3.55, -3.65, 0.02, 0.02, 0.02, 3.58, 3.62, -0.0, 0.0, -0.0, -3.61, -3.61, -0.0, -0.0, -0.0, 3.62, 3.62, -0.0, -0.0, -0.0, -3.61, -3.61, -0.0, -0.0, -0.0, 3.62, 3.62, -0.0, -0.0, -0.0, -3.61, -3.61, -0.01, -0.0, 0.01, 3.62, 3.6, -0.05, -0.05, 0.01, -3.56, -3.56, -0.02, -0.03, -0.03, 3.28, 3.24, -0.01, -0.01, -0.01, -3.55, -3.65, 0.02, 0.02, 0.02, 3.58, 3.62, -0.0, 0.0, -0.0, -3.61, -3.61, -0.0, -0.0, -0.0, 3.62, 3.62, -0.0, -0.0, -0.0, -3.61, -3.61, -0.0, -0.0, -0.0, 3.62, 3.62, -0.0, -0.0, -0.0, -3.61, -3.62, -0.0, 0.01, -0.0, 3.62, 3.59, 0.03, 0.03, -0.05, -3.63, -3.56, 0.02, 0.02, 0.02, 3.28, 3.24, -0.01, -0.01, -0.01, -3.55, -3.65, 0.02, 0.02, 0.02, 3.58, 3.62, -0.0, 0.0, -0.0, -3.61, -3.61, -0.0, -0.0, -0.0, 3.62, 3.62, -0.0, -0.0, -0.0, -3.61, -3.61, -0.0, -0.0, -0.0, 3.62, 3.62, -0.0, 0.0, -0.0, -3.61, -3.62, 0.01, -0.0, -0.0, 3.62, 3.59, 0.01, 0.01, 0.03, -3.68, -3.56, -0.02, -0.02, -0.02, 3.28], "structure": {"cell_A": [[8.324, 0.0, 0.0], [-4.162, 7.209, 0.0], [0.0, 0.0, 60.48]], "symbols": "In In In P P P P In In In In P P P P In In In In P P P P In In In In P P P P In In In In P P P P In In In In P P P P In In In In P P P P In Fe O O O Fe Fe O O O Fe Fe O O O Fe Fe O O O Fe Fe O O O Fe Fe O O O Fe Fe O O O Fe Fe O O O Fe Fe O O O Fe Fe O O O Fe Fe O O O Fe Fe O O O Fe Fe O O O Fe Fe O O O Fe Fe O O O Fe Fe O O O Fe Fe O O O Fe Fe O O O Fe Fe O O O Fe Fe O O O Fe Fe O O O Fe Fe O O O Fe Fe O O O Fe Fe O O O Fe Fe O O O Fe Fe O O O Fe Fe O O O Fe Fe O O O Fe Fe O O O Fe Fe O O O Fe", "substrate_atoms": 56, "positions_from_the_learned_potential_A": [[2.25, 5.92, 7.8], [4.17, 2.57, 7.8], [-2.22, 5.92, 7.8], [-1.82, 3.46, 7.92], [0.01, 0.29, 7.92], [1.84, 3.46, 7.92], [0.01, 7.2, 7.99], [0.01, 0.02, 10.51], [-2.06, 3.59, 10.51], [0.01, 7.21, 10.6], [2.07, 3.6, 10.5], [0.01, 4.8, 11.4], [2.08, 1.21, 11.4], [4.17, 4.81, 11.38], [6.26, 1.2, 11.4], [2.08, 1.2, 13.94], [-0.0, 4.81, 13.94], [6.24, 1.2, 13.94], [4.16, 4.81, 13.94], [2.08, 6.01, 14.79], [4.16, 2.4, 14.79], [-2.08, 6.01, 14.79], [0.0, 2.4, 14.79], [4.16, 2.4, 17.33], [2.08, 6.01, 17.33], [-0.0, 2.4, 17.33], [-2.08, 6.01, 17.33], [0.0, 0.0, 18.18], [-2.08, 3.6, 18.18], [4.16, 0.0, 18.18], [2.08, 3.6, 18.18], [-2.08, 3.6, 20.73], [-0.0, 0.0, 20.73], [2.08, 3.6, 20.73], [4.16, 0.0, 20.73], [2.08, 1.2, 21.58], [-0.0, 4.81, 21.58], [6.24, 1.2, 21.58], [4.16, 4.81, 21.58], [0.0, 4.81, 24.13], [2.08, 1.2, 24.13], [4.16, 4.81, 24.13], [6.24, 1.2, 24.13], [4.17, 2.36, 24.96], [2.11, 6.04, 24.96], [-0.04, 2.41, 24.96], [-2.08, 6.01, 25.02], [2.27, 6.17, 27.51], [4.19, 2.14, 27.51], [-2.09, 6.01, 27.59], [-0.26, 2.5, 27.51], [5.95, 3.64, 28.51], [0.16, 0.22, 28.52], [2.07, 3.6, 27.74], [0.09, 6.94, 28.52], [2.06, 3.59, 30.1], [3.45, 6.0, 52.68], [1.97, 2.11, 52.45], [3.39, 4.26, 52.46], [0.82, 4.41, 52.45], [4.83, 3.6, 51.48], [2.06, 3.59, 51.17], [4.85, 5.08, 50.13], [3.54, 2.86, 50.13], [6.12, 2.84, 50.13], [3.45, 1.19, 49.25], [4.83, 3.59, 48.71], [3.43, 4.55, 47.84], [0.54, 4.31, 47.84], [-1.97, 4.33, 47.84], [2.06, 3.59, 46.95], [3.44, 6.0, 46.38], [2.07, 5.04, 45.49], [0.8, 2.88, 45.49], [3.31, 2.86, 45.49], [4.83, 3.6, 44.62], [2.06, 3.59, 44.03], [4.82, 2.15, 43.16], [-2.23, 4.31, 43.16], [3.58, 4.33, 43.16], [3.44, 1.19, 42.27], [4.83, 3.59, 41.7], [3.46, 2.64, 40.81], [2.18, 5.28, 40.81], [4.7, 5.26, 40.81], [2.06, 3.6, 39.95], [3.44, 6.0, 39.35], [2.05, 2.15, 38.48], [3.32, 4.31, 38.48], [0.81, 4.33, 38.48], [4.83, 3.59, 37.59], [2.06, 3.59, 37.03], [4.84, 5.04, 36.14], [3.57, 2.88, 36.14], [6.08, 2.86, 36.14], [3.46, 1.19, 35.28], [4.87, 3.61, 34.72], [3.44, 4.51, 33.82], [0.58, 4.33, 33.82], [-1.97, 4.37, 33.84], [2.06, 3.6, 33.01], [3.4, 5.95, 32.48], [1.92, 5.15, 31.45], [0.78, 2.69, 31.44], [3.49, 2.93, 31.44], [5.16, 3.68, 30.84], [-0.72, 3.59, 52.68], [1.97, 6.92, 52.45], [-0.78, 1.86, 52.46], [4.98, 2.01, 52.45], [0.67, 1.19, 51.48], [6.22, 1.19, 51.17], [0.69, 2.68, 50.13], [7.7, 0.46, 50.13], [1.96, 0.43, 50.13], [3.45, 6.0, 49.25], [0.67, 1.19, 48.71], [-0.73, 2.15, 47.84], [4.71, 1.91, 47.84], [2.19, 1.93, 47.84], [6.22, 1.19, 46.95], [-0.72, 3.59, 46.38], [6.23, 2.64, 45.49], [4.96, 0.48, 45.49], [7.47, 0.46, 45.49], [0.67, 1.19, 44.62], [6.22, 1.19, 44.03], [-3.5, 6.95, 43.16], [1.93, 1.91, 43.16], [-0.58, 1.93, 43.16], [3.44, 6.0, 42.27], [0.67, 1.19, 41.7], [7.62, 0.24, 40.81], [6.35, 2.88, 40.81], [0.53, 2.86, 40.81], [6.22, 1.19, 39.95], [-0.72, 3.59, 39.35], [2.05, 6.95, 38.48], [-0.84, 1.91, 38.48], [4.97, 1.93, 38.48], [0.67, 1.19, 37.59], [6.22, 1.19, 37.03], [0.68, 2.64, 36.14], [7.73, 0.48, 36.14], [1.92, 0.46, 36.14], [3.44, 6.01, 35.28], [0.67, 1.15, 34.72], [-0.7, 2.12, 33.87], [4.72, 1.94, 33.87], [2.16, 1.94, 33.82], [6.22, 1.19, 32.87], [-0.66, 3.58, 32.48], [6.36, 2.65, 31.63], [4.89, 0.57, 31.64], [7.42, 0.34, 31.63], [0.59, 0.87, 30.85], [3.45, 1.19, 52.68], [-2.19, 4.51, 52.45], [-0.78, 6.66, 52.46], [-3.35, 6.81, 52.45], [0.67, 6.0, 51.48], [-2.1, 6.0, 51.17], [4.85, 0.28, 50.13], [-0.63, 5.27, 50.13], [1.96, 5.24, 50.13], [-0.72, 3.59, 49.25], [0.67, 6.0, 48.71], [-0.73, 6.95, 47.84], [-3.62, 6.71, 47.84], [2.19, 6.73, 47.84], [-2.1, 6.0, 46.95], [3.44, 1.19, 46.38], [2.07, 0.24, 45.49], [4.96, 5.28, 45.49], [-0.85, 5.26, 45.49], [0.67, 6.0, 44.62], [-2.1, 6.0, 44.03], [0.66, 4.55, 43.16], [1.93, 6.71, 43.16], [-0.58, 6.73, 43.16], [-0.72, 3.59, 42.27], [0.67, 6.0, 41.7], [-0.71, 5.04, 40.81], [2.18, 0.48, 40.81], [4.7, 0.46, 40.81], [-2.1, 6.0, 39.95], [3.44, 1.19, 39.35], [-2.12, 4.55, 38.48], [-0.84, 6.71, 38.48], [-3.36, 6.73, 38.48], [0.67, 6.0, 37.59], [-2.11, 6.0, 37.03], [4.84, 0.24, 36.14], [-0.59, 5.28, 36.14], [1.92, 5.26, 36.14], [-0.72, 3.59, 35.28], [0.64, 6.02, 34.72], [-0.76, 6.93, 33.84], [-3.58, 6.7, 33.84], [2.16, 6.72, 33.87], [-2.1, 6.0, 32.78], [3.43, 1.25, 32.48], [2.18, 0.3, 31.48], [4.86, 5.34, 31.48], [-0.85, 5.14, 31.48], [0.44, 6.23, 30.85]], "relaxed_positions_A": [[2.25, 5.92, 7.8], [4.17, 2.57, 7.8], [-2.22, 5.92, 7.8], [-1.82, 3.46, 7.92], [0.01, 0.29, 7.92], [1.84, 3.46, 7.92], [0.01, 7.2, 7.99], [0.01, 0.02, 10.51], [-2.06, 3.59, 10.51], [0.01, 7.21, 10.6], [2.07, 3.6, 10.5], [0.01, 4.8, 11.4], [2.08, 1.21, 11.4], [4.17, 4.81, 11.38], [6.26, 1.2, 11.4], [2.08, 1.2, 13.94], [0.0, 4.81, 13.94], [6.24, 1.2, 13.94], [4.16, 4.81, 13.94], [2.08, 6.01, 14.79], [4.16, 2.4, 14.79], [-2.08, 6.01, 14.79], [0.0, 2.4, 14.79], [4.16, 2.4, 17.33], [2.08, 6.01, 17.33], [0.0, 2.4, 17.33], [-2.08, 6.01, 17.33], [0.0, 0.0, 18.18], [-2.08, 3.6, 18.18], [4.16, 0.0, 18.18], [2.08, 3.6, 18.18], [-2.08, 3.6, 20.73], [0.0, 0.0, 20.73], [2.08, 3.6, 20.73], [4.16, 0.0, 20.73], [2.08, 1.2, 21.58], [0.0, 4.81, 21.58], [6.24, 1.2, 21.58], [4.16, 4.81, 21.58], [0.0, 4.81, 24.13], [2.08, 1.2, 24.13], [4.16, 4.81, 24.13], [6.24, 1.2, 24.13], [4.17, 2.37, 24.95], [2.1, 6.03, 24.95], [-0.03, 2.41, 24.95], [-2.08, 6.01, 24.99], [2.22, 6.18, 27.49], [4.22, 2.18, 27.49], [-2.1, 6.0, 27.55], [-0.24, 2.45, 27.49], [6.03, 3.64, 28.51], [0.11, 0.15, 28.51], [2.08, 3.61, 27.72], [0.06, 7.01, 28.5], [2.06, 3.6, 30.09], [3.45, 6.0, 52.81], [1.97, 2.11, 52.58], [3.39, 4.26, 52.59], [0.82, 4.41, 52.58], [4.84, 3.59, 51.61], [2.06, 3.59, 51.3], [4.85, 5.08, 50.26], [3.54, 2.86, 50.26], [6.12, 2.84, 50.26], [3.45, 1.19, 49.38], [4.83, 3.59, 48.84], [3.44, 4.55, 47.97], [0.55, 4.31, 47.97], [-1.96, 4.33, 47.97], [2.06, 3.59, 47.08], [3.45, 6.0, 46.51], [2.07, 5.04, 45.62], [0.8, 2.88, 45.62], [3.31, 2.86, 45.62], [4.84, 3.59, 44.75], [2.06, 3.59, 44.16], [4.82, 2.14, 43.29], [-2.23, 4.31, 43.29], [3.58, 4.33, 43.29], [3.45, 1.19, 42.4], [4.83, 3.59, 41.83], [3.46, 2.64, 40.94], [2.19, 5.28, 40.94], [4.7, 5.26, 40.94], [2.06, 3.59, 40.08], [3.45, 6.0, 39.48], [2.05, 2.14, 38.61], [3.32, 4.31, 38.61], [0.81, 4.33, 38.61], [4.83, 3.59, 37.72], [2.06, 3.59, 37.16], [4.85, 5.04, 36.27], [3.57, 2.88, 36.27], [6.09, 2.86, 36.26], [3.45, 1.2, 35.38], [4.87, 3.61, 34.79], [3.43, 4.49, 33.9], [0.6, 4.34, 33.9], [-1.98, 4.37, 33.89], [2.06, 3.59, 33.01], [3.43, 5.96, 32.49], [1.97, 5.18, 31.44], [0.74, 2.73, 31.43], [3.48, 2.88, 31.44], [5.12, 3.65, 30.76], [-0.71, 3.59, 52.81], [1.97, 6.92, 52.58], [-0.77, 1.86, 52.59], [4.98, 2.01, 52.58], [0.67, 1.19, 51.61], [6.22, 1.19, 51.3], [0.69, 2.68, 50.26], [7.7, 0.46, 50.26], [1.96, 0.43, 50.26], [3.45, 6.0, 49.38], [0.67, 1.19, 48.84], [-0.73, 2.14, 47.97], [4.71, 1.91, 47.97], [2.2, 1.93, 47.97], [6.22, 1.19, 47.08], [-0.71, 3.59, 46.51], [6.23, 2.64, 45.62], [4.96, 0.48, 45.62], [7.47, 0.46, 45.62], [0.67, 1.19, 44.75], [6.22, 1.19, 44.16], [-3.5, 6.95, 43.29], [1.93, 1.91, 43.29], [-0.58, 1.93, 43.29], [3.45, 6.0, 42.4], [0.67, 1.19, 41.83], [7.62, 0.24, 40.94], [6.35, 2.88, 40.94], [0.54, 2.86, 40.94], [6.22, 1.19, 40.08], [-0.71, 3.59, 39.48], [2.05, 6.95, 38.61], [-0.84, 1.91, 38.61], [4.97, 1.93, 38.61], [0.67, 1.19, 37.72], [6.22, 1.19, 37.16], [0.68, 2.64, 36.27], [7.74, 0.48, 36.27], [1.92, 0.46, 36.26], [3.44, 6.0, 35.38], [0.67, 1.16, 34.79], [-0.71, 2.11, 33.92], [4.73, 1.94, 33.92], [2.15, 1.96, 33.9], [6.22, 1.19, 32.95], [-0.67, 3.59, 32.49], [6.29, 2.68, 31.65], [4.9, 0.51, 31.66], [7.48, 0.39, 31.66], [0.58, 0.92, 30.76], [3.45, 1.19, 52.81], [-2.19, 4.51, 52.58], [-0.77, 6.66, 52.59], [-3.34, 6.81, 52.58], [0.67, 6.0, 51.61], [-2.1, 6.0, 51.3], [4.85, 0.28, 50.26], [-0.62, 5.27, 50.26], [1.96, 5.24, 50.26], [-0.71, 3.59, 49.38], [0.67, 6.0, 48.84], [-0.73, 6.95, 47.97], [-3.62, 6.71, 47.97], [2.2, 6.73, 47.97], [-2.1, 6.0, 47.08], [3.45, 1.19, 46.51], [2.07, 0.24, 45.62], [4.96, 5.28, 45.62], [-0.85, 5.26, 45.62], [0.67, 6.0, 44.75], [-2.1, 6.0, 44.16], [0.66, 4.55, 43.29], [1.93, 6.71, 43.29], [-0.58, 6.73, 43.29], [-0.71, 3.59, 42.4], [0.67, 6.0, 41.83], [-0.7, 5.04, 40.94], [2.19, 0.48, 40.94], [4.7, 0.46, 40.94], [-2.1, 6.0, 40.08], [3.45, 1.19, 39.48], [-2.11, 4.55, 38.61], [-0.84, 6.71, 38.61], [-3.35, 6.73, 38.61], [0.67, 6.0, 37.72], [-2.1, 6.0, 37.16], [4.85, 0.24, 36.27], [-0.59, 5.28, 36.27], [1.92, 5.26, 36.26], [-0.71, 3.59, 35.38], [0.64, 6.02, 34.79], [-0.75, 6.91, 33.89], [-3.57, 6.71, 33.89], [2.16, 6.74, 33.92], [-2.1, 6.0, 32.84], [3.43, 1.23, 32.49], [2.11, 0.33, 31.51], [4.87, 5.27, 31.51], [-0.79, 5.19, 31.51], [0.49, 6.22, 30.76]], "largest_force_eV_per_A": 0.049}, "notes_on_the_results": {"warnings": ["InP's bare levels, and so the dipole, are those of its partly filled plane, and may be far from a real surface's. So may the line-up, where the crystals hardly bond.", "In the slab of Fe₂O₃, the elements' potentials have shifted from the bulk's by amounts that differ by 0.35 eV, and their mean places its edges.", "Alone, the slab of Fe₂O₃ has states deep in its gap, as a face that isn't fully reconstructed does. Its bare levels, the dipole and the work may therefore be far from a real surface's, and so may the line-up where the crystals hardly bond.", "Alone, the slab of InP has rearranged, moving an atom of In by 2.7 Å. Its bare levels are that slab's, and the work is measured against it."]}, "run_times": ["structure search with the learned potential PET-MAD and D3 (206 atoms): 601 s on 16 vCPUs (AMD EPYC).", "r²SCAN+rVV10 potentials and edges of a bulk crystal in our DFT code, 2 runs (2 to 10 atoms): 8 to 13 s each on 16 vCPUs (AMD EPYC, Intel Xeon).", "HSE06 band edges of a bulk crystal in our DFT code, 2 runs (2 to 10 atoms): 16 to 19 s each on 16 vCPUs (AMD EPYC, Intel Xeon).", "r²SCAN+rVV10 relaxation of a slab in our DFT code, 5 runs (56 to 206 atoms): 35 to 3,701 s each on 16 vCPUs (AMD EPYC, Intel Xeon).", "r²SCAN+rVV10 single point of a slab in our DFT code, 5 runs (56 to 206 atoms): 17 to 938 s each on 16 vCPUs (AMD EPYC, Intel Xeon)."]}